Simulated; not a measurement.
{"formula": "Fr2RbScI6", "space_group": "Fm-3m", "property": "Bader charges", "method": {"name": "r²SCAN+rVV10, with Bader's analysis of the density", "program": "our DFT code", "known_error": "In our tests on over 100 crystals, our DFT code's and VASP's mean charges of an element differed by 0.01 e in the median, and by about 0.3 e at most, in perchlorates, where our DFT code's match a calculation with all the electrons."}, "notes": ["A Bader charge is not an oxidation state: in a salt it's usually smaller, and in an alloy it also counts how the atoms share the space.", "Our own script averages the atoms' charges, and gives any maximum of the density on a bond between two like atoms of a non-metal or metalloid to those atoms.", "The values leave out spin–orbit coupling.", "The remaining notes are on the crystal's structure and ground state.", "Nearly all the compounds of Fr from which the hull is built are copies of like elements' compounds, so a missing competing phase is likelier than usual.", "The gap of a halide in r²SCAN+rVV10 is typically 25 to 35% too narrow, by our tests.", "With spin–orbit coupling a gap in r²SCAN+rVV10 is usually too narrow, so it needn't be nearer the real one than the gap without."], "structure": {"cell": {"a": 12.487}, "sites": [["Fr", "8c", 0.25, 0.25, 0.25], ["Rb", "4a", 0, 0, 0], ["Sc", "4b", 0.5, 0.5, 0.5], ["I", "24e", 0.2705, 0, 0]], "relaxed_in": "r²SCAN+rVV10", "starting_structure": "a guess, made by putting other elements into another crystal's structure, with its cell estimated from like compounds, by learned potentials and a fit to DFT's volumes"}, "values": {"mean_charges_e": {"Fr": 0.87, "Rb": 0.79, "Sc": 1.82, "I": -0.73}, "mean_basin_volumes_Å3": {"Fr": 51.9, "Rb": 26.2, "Sc": 11.2, "I": 56.5}}, "ground_state": {"method": "r²SCAN+rVV10", "program": "our DFT code", "energy_above_hull_meV_per_atom": 50, "magnetic_order": "none"}, "run_times": {"this_property": ["Our DFT code, r²SCAN+rVV10 single point with Bader charges (10 atoms, 5×5×5 k-mesh): 56 s on 4 vCPUs (Intel Xeon)."]}}